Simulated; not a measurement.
{"formula": "CsCeScS5", "space_group": "Cmcm", "property": "orbital make-up of the electronic states", "method": {"name": "r²SCAN+rVV10, with Löwdin's projections of the states", "program": "our DFT code", "known_error": "In our tests on 61 crystals, our DFT code and VASP agreed within 0.05 eV on a centre and 1 point on a share nine times in ten, but another choice of orbitals often changes a share by 10 to 60% of itself, and typically moves a centre by 0.1 eV, or by 0.3 for an early metal's d and 0.7 for a metal's p."}, "notes": ["Our DFT code projects the states on free atoms' orbitals, made orthogonal by Löwdin's method, and our own script averages over energy, so counts and shares are approximate.", "A shell's centre is the mean energy of the middle 80% of its filled states, over all its element's atoms, and its marks are the means around their 10% and 90% points. Its count includes its share of the bonds, so a formally empty shell has one too.", "Energies are from the valence-band top, and states are counted down to −12 eV, or −17 for Cs 5p, Ce 5d, Sc 3d and S 3p. A shell may have gaps between its marks, so its centre is a mean and needn't be a level. Weight in a distant band can pull a mark far out, and the centre too.", "The shares of the highest filled and the lowest empty state are means over any states that are degenerate with them. Those within 0.3 eV can differ, since a flatter band nearby can outweigh that state.", "The rest of the states lies in shells that aren't named, such as most elements' outer s, or in no orbital, as between the atoms. Most metals' empty p shells aren't projected on, so their neighbours' counts and shares take in part of that weight.", "The empty d shell of Cs isn't projected on, so the other atoms' shares take in part of that weight.", "The d shells of Ce and Sc are wide enough to take in part of the neighbours' states, so their weight in the filled states can be too high.", "These states are calculated without spin–orbit coupling, which would split Ce 4f and Cs 5p.", "The remaining notes are on the crystal's structure and ground state.", "r²SCAN leaves the 4f electron of trivalent Ce at the Fermi level, which can make an insulator a metal. A partly filled 4f shell has several states in r²SCAN, and a calculation can end in one that is up to 0.1 eV per atom above the lowest."], "caution": "The crystal's structure or ground state is in some doubt; see the notes after the results.", "structure": {"cell": {"a": 3.915, "b": 20.913, "c": 10.09}, "sites": [["Cs", "4c", 0, 0.1617, 0.25], ["Ce", "4c", 0, 0.3841, 0.25], ["Sc", "4a", 0, 0, 0], ["S", "4c", 0, 0.9789, 0.25], ["S", "8f", 0, 0.2, 0.647], ["S", "8f", 0, 0.4182, 0.5154]], "relaxed_in": "r²SCAN+rVV10", "starting_structure": "a guess, made by putting other elements into another crystal's structure, and relaxing or resizing it with learned potentials"}, "values": {"filled_shells": {"Cs 5p": {"electrons_per_atom": 6.0, "centre_eV": -7.82, "lower_mark_eV": -8.3, "upper_mark_eV": -7.3}, "Ce 5d": {"electrons_per_atom": 2.2, "centre_eV": null, "lower_mark_eV": null, "upper_mark_eV": -1.2}, "Ce 4f": {"electrons_per_atom": 1.0, "centre_eV": -1.07, "lower_mark_eV": -2.6, "upper_mark_eV": -0.4}, "Sc 3d": {"electrons_per_atom": 1.6, "centre_eV": null, "lower_mark_eV": null, "upper_mark_eV": -1.0}, "S 3p": {"electrons_per_atom": 4.6, "centre_eV": -2.18, "lower_mark_eV": -4.2, "upper_mark_eV": -0.7}}, "shares_within_0.3_eV_of_the_valence_band_top_percent": {"S 3p": 88, "Ce 4f": 7, "Sc 3d": 2, "the rest": 3}, "shares_within_0.3_eV_of_the_conduction_band_bottom_percent": {"Ce 4f": 96, "S 3p": 2, "Ce 5d": 1, "the rest": 1}, "shares_of_the_highest_filled_state_percent": {"S 3p": 94, "Ce 4f": 3, "the rest": 2}, "shares_of_the_lowest_empty_state_percent": {"Ce 4f": 99, "the rest": 1}}, "ground_state": {"method": "r²SCAN+rVV10", "program": "our DFT code", "energy_above_hull_meV_per_atom": 0, "magnetic_order": "none"}, "notes_on_the_results": {"notes": ["Part of Ce 5d lies far down, among the s bands, which pull its lower mark down to −11.9 eV, and can pull its centre too, which comes out at −3.80 eV, so neither is given as a value.", "Part of Sc 3d lies far down, among the s bands, which pull its lower mark down to −8.8 eV, and can pull its centre too, which comes out at −2.45 eV, so neither is given as a value.", "The highest energy at which Cs 5p holds most of the states is −7.27 eV, and the next band begins 2.40 eV above that.", "The remaining notes are on the crystal's structure and ground state.", "At its size, the gap in r²SCAN+rVV10 is typically 20 to 40% too narrow, by our tests, and can be under half the real one.", "Its Ce comes out tetravalent, with no moment, which is doubtful in a compound without N, O, F or Cl: in our tests Ce was trivalent in all 30 such compounds that had a gap and a measured structure, though most of their formulas ask for that. So the real crystal, if it exists, may have moments on Ce, and then a narrower gap or none, whatever the method's usual error."]}, "run_times": {"this_property": ["Our DFT code, r²SCAN+rVV10 single point with density of states (16 atoms, 192 k-points, 1,350-point k-mesh for the density of states): 44 s on 16 vCPUs (AMD EPYC)."]}}